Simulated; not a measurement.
{"material": "R-3m SrCN₂(01-12) on P-3m1 SnSe₂(0001)", "family": "junctions of semiconductors and insulators", "design": {"substrate": "SnSe2", "film": "SrCN2", "fit": 1}, "method": "One abrupt interface between two stoichiometric slabs in vacuum, at 0 K, with the film strained to the substrate. Each crystal was relaxed beforehand in r²SCAN+rVV10 in VASP. The learned potential PET-MAD ranked its faces and endings, and with D3 chose the arrangement, and but for a ferromagnet set the film's thinning and inner displacements and each slab's far face, which DFT holds as they are. r²SCAN+rVV10 in our DFT code (PAW, 480 eV, dipole correction) relaxed up to 6 Å on each side of the interface, and the same atoms of each slab alone, for up to three pairs of endings. The values are those of the pair with the highest work of separation less what its two cuts cost in the potential. Band edges are those of the unstrained bulk crystals in HSE06, plus any spin–orbit shift from r²SCAN in VASP, lined up by the atoms' potentials in each slab's middle, and followed to the interface along any field there.", "check_against_measurements": {"summary": "The valence offsets were compared with published measurements on 103 pairs, whatever face was measured, and the conduction offsets on 40, many of them derived from measured gaps. They were 0.91 and 0.93 eV off (root mean square). Half of the valence offsets were within 0.38 eV, but 19 missed by over 1 eV, and the worst by 3.9 eV. Sorted afterwards, those with a face that is said to be made neutral by a partly filled plane, or with a warning of a field, did no better than predicting no change, and those with a gap of over 6 eV were about 1.2 eV off. The work and the dipole are unchecked. About a fifth of the library was added after this comparison: most of its magnets, ordered alloys and semimetals, every crystal of over 24 atoms, and those with Pr, Nd or a noble gas.", "properties": {"valence offset": {"bar": "missed, with a mean error in a change of 0.92 eV, against a bar of 0.35 and 1.76 for predicting no change", "least_change_taken_as_resolved": "0.95 eV"}, "conduction offset": {"bar": "missed, with a mean error in a change of 0.70 eV, against a bar of 0.35 and 1.42 for predicting no change", "least_change_taken_as_resolved": "0.95 eV"}}}, "known_limit": "Our DFT code often warns that a k-mesh, which is shifted off Γ, lacks the crystal's symmetry. For 107 bulk crystals with that warning, the HSE06 gaps were within 0.1 eV of VASP's. Its effect on the slabs is untested.", "warnings": ["Nothing tests whether the two crystals would react, or whether this interface could be grown. Other faces, endings or oxygen contents can give very different values."], "substrate": {"formula": "SnSe2", "space_group": "P-3m1", "lattice_lengths_A": [3.835, 3.835, 6.22], "face": "(0001)", "cells_in_the_ending": 1, "outer_planes_before_relaxing": "Se, Sn at 1.6 Å", "hse06_gap_eV": 1.27, "spin_orbit_coupling_included": true, "bare_ionisation_energy_eV": 6.45, "bare_electron_affinity_eV": 5.18}, "film": {"formula": "SrCN2", "space_group": "R-3m", "lattice_lengths_A": [3.952, 3.952, 15.122], "face": "(01-12)", "cells_in_the_ending": 1, "outer_planes_before_relaxing": "N, SrC at 0.5 Å, N at 1.0 Å", "hse06_gap_eV": 4.41, "spin_orbit_coupling_included": true, "bare_ionisation_energy_eV": 5.19, "bare_electron_affinity_eV": 0.78}, "fit": "6 cells of SrCN₂(01-12) on 10 of SnSe₂(0001), with [20-2-1] along [1-100], in 127.3 Å² and 264 atoms; the film is strained by −0.5% and −2.4% in the plane and +1.7% along its normal", "values": {"valence_offset_eV": 0.59, "conduction_offset_eV": 3.73, "work_of_separation_J_per_m2": 0.31, "shortest_distance_across_A": 3.17, "interface_dipole_eV": -0.68, "alignment": "staggered (type II), with the lower conduction edge in SnSe₂ and the higher valence edge in SrCN₂"}, "standard_errors": {}, "definitions": {"valence_offset_eV": "The film's valence edge less the substrate's.", "conduction_offset_eV": "The film's conduction edge less the substrate's.", "work_of_separation_J_per_m2": "The energy to part the interface into two relaxed slabs, with the film still strained.", "shortest_distance_across_A": "The shortest distance between an atom of the substrate and one of the film.", "interface_dipole_eV": "How far joining raises the film's levels against the substrate's, from where a common vacuum level puts them."}, "search": ["the learned potential PET-MAD, with D3's dispersion, relaxed 32 placings, and has a work of separation of 0.38 J/m² for this one", "SnSe₂ ends, before relaxing and in one cell of its face, in Se, Sn at 1.6 Å", "SrCN₂ ends, before relaxing and in one cell of its face, in N, SrC at 0.5 Å, N at 1.0 Å"], "other_endings": [], "bonding": "shortest distance across 3.17 Å (N–Se, the film's atom first); contacts within 1.17 times their covalent radii and 0.7 Å of both atoms' shortest: Sr–Se 4.7 per nm² at 3.26–3.59 Å", "structure": {"cell_A": [[0.0, 6.642, 0.0], [-19.173, 0.0, 0.0], [0.0, 0.0, 56.0]], "symbols": "Se Sn Se Se Sn Se Se Sn Se Se Sn Se Se Sn Se Se Sn Se Se Sn Se Se Sn Se Se Sn Se Se Sn Se Se Sn Se Se Sn Se Se Sn Se Se Sn Se Se Sn Se Se Sn Se Se Sn Se Se Sn Se Se Sn Se Se Sn Se Se Sn Se Se Sn Se Se Sn Se Se Sn Se Se Sn Se Se Sn Se Se Sn Se Se Sn Se Se Sn Se Se Sn Se Se Sn Se Se Sn Se Se Sn Se Se Sn Se Se Sn Se Se Sn Se Se Sn Se Se Sn Se Se Sn Se Se Sn Se N Sr C N N Sr C N N Sr C N N Sr C N N Sr C N N Sr C N N Sr C N N Sr C N N Sr C N N Sr C N N Sr C N N Sr C N N Sr C N N Sr C N N Sr C N N Sr C N N Sr C N N Sr C N N Sr C N N Sr C N N Sr C N N Sr C N N Sr C N N Sr C N N Sr C N N Sr C N N Sr C N N Sr C N N Sr C N N Sr C N N Sr C N N Sr C N N Sr C N N Sr C N N Sr C N N Sr C N", "substrate_atoms": 120, "positions_from_the_learned_potential_A": [[-13.41, 1.11, 7.42], [-15.33, 0.0, 8.99], [-15.33, 2.22, 10.57], [-13.42, 1.11, 13.6], [-15.34, 0.0, 15.17], [-15.34, 2.21, 16.75], [-13.42, 1.11, 19.82], [-15.34, 0.0, 21.39], [-15.34, 2.21, 22.97], [-13.38, 1.08, 25.94], [-15.33, 6.62, 27.46], [-15.35, 2.14, 29.07], [-15.33, 4.43, 7.42], [-17.25, 3.32, 8.99], [-17.25, 5.54, 10.57], [-15.34, 4.43, 13.6], [-17.26, 3.32, 15.17], [-17.26, 5.53, 16.75], [-15.34, 4.43, 19.82], [-17.26, 3.32, 21.39], [-17.26, 5.53, 22.97], [-15.35, 4.39, 25.93], [-17.25, 3.31, 27.51], [-17.24, 5.51, 29.13], [-9.58, 1.11, 7.42], [-11.5, 0.0, 8.99], [-11.5, 2.22, 10.57], [-9.59, 1.11, 13.6], [-11.5, 0.0, 15.17], [-11.5, 2.21, 16.75], [-9.59, 1.11, 19.82], [-11.5, 0.0, 21.39], [-11.5, 2.21, 22.97], [-9.59, 1.08, 26.04], [-11.52, 6.61, 27.58], [-11.55, 2.19, 29.14], [-11.5, 4.43, 7.42], [-13.41, 3.32, 8.99], [-13.42, 5.54, 10.57], [-11.5, 4.43, 13.6], [-13.42, 3.32, 15.17], [-13.42, 5.53, 16.75], [-11.5, 4.43, 19.82], [-13.42, 3.32, 21.39], [-13.42, 5.53, 22.97], [-11.49, 4.41, 26.02], [-13.46, 3.27, 27.5], [-13.5, 5.49, 29.09], [-5.74, 1.11, 7.42], [-7.66, 0.0, 8.99], [-7.66, 2.22, 10.57], [-5.75, 1.11, 13.6], [-7.67, 0.0, 15.17], [-7.67, 2.21, 16.75], [-5.75, 1.11, 19.82], [-7.67, 0.0, 21.39], [-7.67, 2.21, 22.97], [-5.75, 1.12, 26.06], [-7.68, 6.63, 27.6], [-7.67, 2.21, 29.19], [-7.66, 4.43, 7.42], [-9.58, 3.32, 8.99], [-9.58, 5.54, 10.57], [-7.67, 4.43, 13.6], [-9.59, 3.32, 15.17], [-9.59, 5.53, 16.75], [-7.67, 4.43, 19.82], [-9.59, 3.32, 21.39], [-9.59, 5.53, 22.97], [-7.64, 4.43, 26.03], [-9.56, 3.32, 27.57], [-9.59, 5.48, 29.2], [-1.91, 1.11, 7.42], [-3.83, 0.0, 8.99], [-3.83, 2.22, 10.57], [-1.92, 1.11, 13.6], [-3.83, 0.0, 15.17], [-3.83, 2.21, 16.75], [-1.92, 1.11, 19.82], [-3.83, 0.0, 21.39], [-3.83, 2.21, 22.97], [-1.92, 1.12, 25.99], [-3.79, 0.02, 27.58], [-3.78, 2.22, 29.19], [-3.83, 4.43, 7.42], [-5.74, 3.32, 8.99], [-5.75, 5.54, 10.57], [-3.83, 4.43, 13.6], [-5.75, 3.32, 15.17], [-5.75, 5.53, 16.75], [-3.83, 4.43, 19.82], [-5.75, 3.32, 21.39], [-5.75, 5.53, 22.97], [-3.85, 4.43, 26.05], [-5.75, 3.31, 27.62], [-5.73, 5.55, 29.17], [-17.25, 1.11, 7.42], [-19.16, 0.0, 8.99], [-19.17, 2.22, 10.57], [-17.26, 1.11, 13.6], [0.0, 0.0, 15.17], [0.0, 2.21, 16.75], [-17.26, 1.11, 19.82], [0.0, 0.0, 21.39], [0.0, 2.21, 22.97], [-17.29, 1.09, 25.96], [-0.0, 6.62, 27.54], [-19.16, 2.24, 29.12], [-19.16, 4.43, 7.42], [-1.91, 3.32, 8.99], [-1.91, 5.54, 10.57], [0.0, 4.43, 13.6], [-1.92, 3.32, 15.17], [-1.92, 5.53, 16.75], [0.0, 4.43, 19.82], [-1.92, 3.32, 21.39], [-1.92, 5.53, 22.97], [-19.17, 4.43, 25.96], [-1.89, 3.33, 27.54], [-1.86, 5.56, 29.15], [-0.75, 5.94, 48.58], [-17.45, 5.79, 48.1], [-17.42, 2.42, 48.13], [-18.12, 3.32, 47.66], [-17.57, 5.96, 45.55], [-15.04, 5.71, 45.03], [-18.24, 0.18, 45.0], [-18.91, 1.04, 44.44], [-18.42, 3.72, 42.41], [-19.05, 1.3, 41.84], [-15.85, 0.19, 41.84], [-16.48, 1.09, 41.28], [-0.03, 1.49, 39.23], [-16.64, 1.28, 38.67], [-16.64, 4.6, 38.67], [-17.26, 5.5, 38.1], [-0.81, 5.97, 36.07], [-17.44, 5.69, 35.47], [-17.46, 2.39, 35.5], [-18.12, 3.24, 34.93], [-17.57, 5.84, 32.91], [-18.27, 3.44, 32.28], [-18.3, 0.11, 32.51], [-19.01, 1.02, 32.13], [-3.94, 3.73, 48.58], [-1.47, 3.57, 48.1], [-1.44, 0.2, 48.13], [-2.14, 1.11, 47.66], [-1.59, 3.74, 45.55], [-18.24, 3.5, 45.03], [-2.26, 4.61, 45.0], [-2.93, 5.47, 44.44], [-2.45, 1.51, 42.41], [-3.07, 5.73, 41.84], [-19.05, 4.62, 41.84], [-0.5, 5.52, 41.28], [-3.23, 5.92, 39.23], [-0.66, 5.71, 38.67], [-0.66, 2.38, 38.67], [-1.28, 3.28, 38.1], [-4.0, 3.76, 36.09], [-1.47, 3.5, 35.45], [-1.48, 0.19, 35.5], [-2.15, 1.05, 34.94], [-1.58, 3.66, 32.86], [-2.32, 1.25, 32.29], [-2.32, 4.58, 32.51], [-3.05, 5.49, 32.18], [-10.33, 5.94, 48.58], [-7.86, 5.79, 48.1], [-7.83, 2.42, 48.13], [-8.53, 3.32, 47.66], [-7.98, 5.96, 45.55], [-5.45, 5.71, 45.03], [-8.65, 0.18, 45.0], [-9.32, 1.04, 44.44], [-8.84, 3.72, 42.41], [-9.46, 1.3, 41.84], [-6.27, 0.19, 41.84], [-6.89, 1.09, 41.28], [-9.62, 1.49, 39.23], [-7.05, 1.28, 38.67], [-7.05, 4.6, 38.67], [-7.67, 5.5, 38.1], [-10.42, 5.98, 36.1], [-7.89, 5.73, 35.47], [-7.87, 2.42, 35.5], [-8.53, 3.27, 34.92], [-8.02, 5.91, 32.9], [-8.68, 3.49, 32.27], [-8.72, 0.18, 32.45], [-9.4, 1.09, 32.01], [-7.14, 1.52, 48.58], [-4.67, 1.36, 48.1], [-4.63, 4.63, 48.13], [-5.33, 5.54, 47.66], [-4.79, 1.53, 45.55], [-2.26, 1.28, 45.03], [-5.46, 2.39, 45.0], [-6.13, 3.26, 44.44], [-5.64, 5.94, 42.41], [-6.27, 3.51, 41.84], [-3.07, 2.41, 41.84], [-3.7, 3.3, 41.28], [-6.43, 3.7, 39.23], [-3.85, 3.49, 38.67], [-3.85, 0.17, 38.67], [-4.48, 1.07, 38.1], [-7.21, 1.56, 36.08], [-4.67, 1.3, 35.48], [-4.68, 4.62, 35.55], [-5.37, 5.49, 35.01], [-4.8, 1.48, 32.92], [-5.52, 5.7, 32.41], [-5.5, 2.4, 32.49], [-6.19, 3.31, 32.07], [-13.53, 3.73, 48.58], [-11.06, 3.57, 48.1], [-11.02, 0.2, 48.13], [-11.72, 1.11, 47.66], [-11.18, 3.74, 45.55], [-8.65, 3.5, 45.03], [-11.85, 4.61, 45.0], [-12.52, 5.47, 44.44], [-12.03, 1.51, 42.41], [-12.66, 5.73, 41.84], [-9.46, 4.62, 41.84], [-10.09, 5.52, 41.28], [-12.82, 5.92, 39.23], [-10.25, 5.71, 38.67], [-10.24, 2.38, 38.67], [-10.87, 3.28, 38.1], [-13.6, 3.77, 36.08], [-11.05, 3.52, 35.48], [-11.07, 0.2, 35.52], [-11.73, 1.07, 34.97], [-11.15, 3.68, 32.9], [-11.87, 1.29, 32.35], [-11.87, 4.62, 32.54], [-12.58, 5.54, 32.19], [-16.72, 1.52, 48.58], [-14.26, 1.36, 48.1], [-14.22, 4.63, 48.13], [-14.92, 5.54, 47.66], [-14.37, 1.53, 45.55], [-11.84, 1.28, 45.03], [-15.04, 2.39, 45.0], [-15.71, 3.26, 44.44], [-15.23, 5.94, 42.41], [-15.85, 3.51, 41.84], [-12.66, 2.41, 41.84], [-13.28, 3.3, 41.28], [-16.01, 3.7, 39.23], [-13.44, 3.49, 38.67], [-13.44, 0.17, 38.67], [-14.06, 1.07, 38.1], [-16.79, 1.53, 36.08], [-14.26, 1.3, 35.47], [-14.26, 4.63, 35.49], [-14.92, 5.48, 34.92], [-14.38, 1.49, 32.89], [-15.08, 5.73, 32.27], [-15.08, 2.42, 32.47], [-15.77, 3.33, 32.05]], "relaxed_positions_A": [[-13.41, 1.11, 7.42], [-15.33, 0.0, 8.99], [-15.33, 2.22, 10.57], [-13.42, 1.11, 13.6], [-15.34, 0.0, 15.17], [-15.34, 2.21, 16.75], [-13.42, 1.11, 19.82], [-15.34, 0.0, 21.39], [-15.34, 2.21, 22.97], [-13.37, 1.08, 25.96], [-15.34, 6.62, 27.49], [-15.34, 2.14, 29.1], [-15.33, 4.43, 7.42], [-17.25, 3.32, 8.99], [-17.25, 5.54, 10.57], [-15.34, 4.43, 13.6], [-17.26, 3.32, 15.17], [-17.26, 5.53, 16.75], [-15.34, 4.43, 19.82], [-17.26, 3.32, 21.39], [-17.26, 5.53, 22.97], [-15.35, 4.39, 25.95], [-17.26, 3.31, 27.54], [-17.24, 5.51, 29.15], [-9.58, 1.11, 7.42], [-11.5, 0.0, 8.99], [-11.5, 2.22, 10.57], [-9.59, 1.11, 13.6], [-11.5, 0.0, 15.17], [-11.5, 2.21, 16.75], [-9.59, 1.11, 19.82], [-11.5, 0.0, 21.39], [-11.5, 2.21, 22.97], [-9.59, 1.09, 26.07], [-11.52, 6.61, 27.62], [-11.55, 2.2, 29.17], [-11.5, 4.43, 7.42], [-13.41, 3.32, 8.99], [-13.42, 5.54, 10.57], [-11.5, 4.43, 13.6], [-13.42, 3.32, 15.17], [-13.42, 5.53, 16.75], [-11.5, 4.43, 19.82], [-13.42, 3.32, 21.39], [-13.42, 5.53, 22.97], [-11.49, 4.41, 26.04], [-13.45, 3.28, 27.54], [-13.5, 5.49, 29.12], [-5.74, 1.11, 7.42], [-7.66, 0.0, 8.99], [-7.66, 2.22, 10.57], [-5.75, 1.11, 13.6], [-7.67, 0.0, 15.17], [-7.67, 2.21, 16.75], [-5.75, 1.11, 19.82], [-7.67, 0.0, 21.39], [-7.67, 2.21, 22.97], [-5.74, 1.11, 26.09], [-7.68, 6.63, 27.64], [-7.67, 2.2, 29.23], [-7.66, 4.43, 7.42], [-9.58, 3.32, 8.99], [-9.58, 5.54, 10.57], [-7.67, 4.43, 13.6], [-9.59, 3.32, 15.17], [-9.59, 5.53, 16.75], [-7.67, 4.43, 19.82], [-9.59, 3.32, 21.39], [-9.59, 5.53, 22.97], [-7.65, 4.43, 26.07], [-9.57, 3.32, 27.62], [-9.6, 5.49, 29.23], [-1.91, 1.11, 7.42], [-3.83, 0.0, 8.99], [-3.83, 2.22, 10.57], [-1.92, 1.11, 13.6], [-3.83, 0.0, 15.17], [-3.83, 2.21, 16.75], [-1.92, 1.11, 19.82], [-3.83, 0.0, 21.39], [-3.83, 2.21, 22.97], [-1.92, 1.11, 26.03], [-3.8, 0.02, 27.64], [-3.78, 2.22, 29.23], [-3.83, 4.43, 7.42], [-5.74, 3.32, 8.99], [-5.75, 5.54, 10.57], [-3.83, 4.43, 13.6], [-5.75, 3.32, 15.17], [-5.75, 5.53, 16.75], [-3.83, 4.43, 19.82], [-5.75, 3.32, 21.39], [-5.75, 5.53, 22.97], [-3.86, 4.43, 26.08], [-5.75, 3.3, 27.67], [-5.74, 5.56, 29.21], [-17.25, 1.11, 7.42], [-19.16, 0.0, 8.99], [-19.17, 2.22, 10.57], [-17.26, 1.11, 13.6], [0.0, 0.0, 15.17], [0.0, 2.21, 16.75], [-17.26, 1.11, 19.82], [0.0, 0.0, 21.39], [0.0, 2.21, 22.97], [-17.3, 1.09, 25.97], [0.0, 6.61, 27.58], [-19.16, 2.24, 29.15], [-19.16, 4.43, 7.42], [-1.91, 3.32, 8.99], [-1.91, 5.54, 10.57], [0.0, 4.43, 13.6], [-1.92, 3.32, 15.17], [-1.92, 5.53, 16.75], [0.0, 4.43, 19.82], [-1.92, 3.32, 21.39], [-1.92, 5.53, 22.97], [-19.17, 4.43, 25.97], [-1.89, 3.33, 27.58], [-1.86, 5.54, 29.19], [-0.75, 5.94, 48.55], [-17.45, 5.78, 48.08], [-17.41, 2.41, 48.11], [-18.11, 3.32, 47.64], [-17.57, 5.95, 45.52], [-15.04, 5.71, 45.01], [-18.24, 0.18, 44.97], [-18.91, 1.04, 44.42], [-18.42, 3.72, 42.38], [-19.05, 1.29, 41.82], [-15.85, 0.19, 41.82], [-16.48, 1.08, 41.25], [-0.03, 1.48, 39.21], [-16.63, 1.27, 38.65], [-16.63, 4.59, 38.65], [-17.26, 5.49, 38.08], [-0.81, 5.97, 36.04], [-17.45, 5.7, 35.49], [-17.46, 2.39, 35.49], [-18.13, 3.25, 34.92], [-17.56, 5.86, 32.9], [-18.26, 3.44, 32.34], [-18.29, 0.13, 32.49], [-19.0, 1.03, 32.09], [-3.94, 3.73, 48.55], [-1.47, 3.57, 48.08], [-1.44, 0.2, 48.11], [-2.14, 1.1, 47.64], [-1.59, 3.74, 45.52], [-18.23, 3.49, 45.01], [-2.26, 4.6, 44.97], [-2.93, 5.47, 44.42], [-2.45, 1.5, 42.38], [-3.07, 5.72, 41.82], [-19.05, 4.62, 41.82], [-0.5, 5.51, 41.25], [-3.23, 5.91, 39.21], [-0.66, 5.7, 38.65], [-0.66, 2.38, 38.65], [-1.28, 3.28, 38.08], [-4.0, 3.76, 36.06], [-1.47, 3.5, 35.47], [-1.48, 0.19, 35.49], [-2.16, 1.06, 34.93], [-1.59, 3.67, 32.84], [-2.31, 1.25, 32.35], [-2.33, 4.59, 32.48], [-3.06, 5.5, 32.14], [-10.33, 5.94, 48.55], [-7.86, 5.78, 48.08], [-7.83, 2.41, 48.11], [-8.53, 3.32, 47.64], [-7.98, 5.95, 45.52], [-5.45, 5.71, 45.01], [-8.65, 0.18, 44.97], [-9.32, 1.04, 44.42], [-8.84, 3.72, 42.38], [-9.46, 1.29, 41.82], [-6.26, 0.19, 41.82], [-6.89, 1.08, 41.25], [-9.62, 1.48, 39.21], [-7.05, 1.27, 38.65], [-7.05, 4.59, 38.65], [-7.67, 5.49, 38.08], [-10.41, 5.97, 36.07], [-7.89, 5.73, 35.49], [-7.87, 2.42, 35.48], [-8.53, 3.28, 34.91], [-8.03, 5.92, 32.88], [-8.67, 3.48, 32.33], [-8.72, 0.19, 32.4], [-9.39, 1.09, 31.93], [-7.14, 1.51, 48.55], [-4.67, 1.35, 48.08], [-4.63, 4.62, 48.11], [-5.33, 5.53, 47.64], [-4.78, 1.52, 45.52], [-2.26, 1.28, 45.01], [-5.46, 2.39, 44.97], [-6.13, 3.25, 44.42], [-5.64, 5.93, 42.38], [-6.27, 3.51, 41.82], [-3.07, 2.4, 41.82], [-3.69, 3.3, 41.25], [-6.42, 3.7, 39.21], [-3.85, 3.49, 38.65], [-3.85, 0.17, 38.65], [-4.48, 1.06, 38.08], [-7.21, 1.55, 36.06], [-4.67, 1.31, 35.5], [-4.68, 4.63, 35.53], [-5.38, 5.5, 35.01], [-4.81, 1.49, 32.9], [-5.51, 5.7, 32.45], [-5.5, 2.41, 32.45], [-6.19, 3.32, 32.01], [-13.53, 3.73, 48.55], [-11.06, 3.57, 48.08], [-11.02, 0.2, 48.11], [-11.72, 1.1, 47.64], [-11.18, 3.74, 45.52], [-8.65, 3.49, 45.01], [-11.85, 4.6, 44.97], [-12.52, 5.47, 44.42], [-12.03, 1.5, 42.38], [-12.66, 5.72, 41.82], [-9.46, 4.62, 41.82], [-10.08, 5.51, 41.25], [-12.81, 5.91, 39.21], [-10.24, 5.7, 38.65], [-10.24, 2.38, 38.65], [-10.87, 3.28, 38.08], [-13.6, 3.76, 36.05], [-11.06, 3.52, 35.49], [-11.07, 0.2, 35.51], [-11.73, 1.08, 34.96], [-11.15, 3.67, 32.9], [-11.86, 1.27, 32.39], [-11.86, 4.61, 32.53], [-12.57, 5.53, 32.17], [-16.72, 1.51, 48.55], [-14.25, 1.35, 48.08], [-14.22, 4.62, 48.11], [-14.92, 5.53, 47.64], [-14.37, 1.52, 45.52], [-11.84, 1.28, 45.01], [-15.04, 2.39, 44.97], [-15.71, 3.25, 44.42], [-15.23, 5.93, 42.38], [-15.85, 3.51, 41.82], [-12.66, 2.4, 41.82], [-13.28, 3.3, 41.25], [-16.01, 3.7, 39.21], [-13.44, 3.49, 38.65], [-13.44, 0.17, 38.65], [-14.06, 1.06, 38.08], [-16.79, 1.53, 36.05], [-14.26, 1.3, 35.48], [-14.26, 4.63, 35.48], [-14.93, 5.49, 34.92], [-14.38, 1.5, 32.86], [-15.07, 5.71, 32.34], [-15.08, 2.43, 32.43], [-15.77, 3.33, 32.01]], "largest_force_eV_per_A": 0.015}, "run_times": ["structure search with the learned potential PET-MAD and D3 (264 atoms): 590 s on 16 vCPUs (AMD EPYC).", "r²SCAN+rVV10 potentials and edges of a bulk crystal in our DFT code, 2 runs (3 to 4 atoms): 5 to 8 s each on 16 vCPUs (AMD EPYC, Intel Xeon).", "HSE06 band edges of a bulk crystal in our DFT code, 2 runs (3 to 4 atoms): 6 s each on 16 vCPUs (AMD EPYC).", "r²SCAN+rVV10 relaxation of a slab in our DFT code (264 atoms): 1,891 s on 60 vCPUs (AMD EPYC).", "r²SCAN+rVV10 single point of a slab in our DFT code (264 atoms): 780 s on 60 vCPUs (AMD EPYC).", "r²SCAN+rVV10 relaxation of a slab in our DFT code, 2 runs (120 to 144 atoms): 125 to 208 s each on 16 vCPUs (AMD EPYC, Intel Xeon).", "r²SCAN+rVV10 single point of a slab in our DFT code, 2 runs (120 to 144 atoms): 98 s each on 16 vCPUs (AMD EPYC)."]}